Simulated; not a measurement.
{"subject": "Diffusion of B along the Σ11 (113)[1-10] symmetric tilt boundary of W (bcc)", "series": ["Solutes and the host's own atoms diffusing along the Σ11 (113)[1-10] symmetric tilt boundary of W (bcc), in which the moving element changes", "Diffusion of B along grain boundaries of W (bcc), in which the boundary changes", "Diffusion of B along the Σ11 (113)[1-10] symmetric tilt boundary of metals, in which the host changes"], "method": "Plane-wave PAW r²SCAN, at a cutoff of 330 eV, with no spin–orbit coupling, zero-point energy, tunnelling or entropy. The periodic cell has 168 sites and one defect, 10.0 Å from its images. Its size is fixed, as are the atoms at its second boundary, 13.7 Å away. The perfect crystal's cell has 128 sites, and meshes that are about as dense. A learned potential proposed the defect's forms and the hops between them, some of several atoms at once, within about 4.5 Å of the boundary. An optimiser of ours then relaxed on r²SCAN's forces the forms that might be lowest, and the forms and saddles of the lowest routes, aiming at 0.03 eV/Å, on 4 k-points and with a Gaussian smearing of 0.25 eV. Those runs had no spin. Hops in which atoms pass from site to site in a ring round the cell were left out. Each relaxed hop was traced from end to end, in steps that move no atom by more than about 1 Å, so a short one may have no points but its ends and its top. No frequencies were calculated. Each energy is a single point on 21 k-points, with a search for lower electronic states, extrapolated from a smearing of 0.15 eV. There the program solves a few k-points and interpolates to the rest, and the search's trials take a coarser mesh. The other methods are such single points on r²SCAN's deciding structures, on 21 k-points, scaled to their own volume of W: PBEsol (330 eV, lengths × 0.9952) and RPBE (330 eV, lengths × 1.0091). Lengths, charges and moments are r²SCAN's. A route is a chain of hops that carries B on without end, at least partly along the named direction, and its migration barrier is its highest point over that defect's lowest form. Each activation energy counts from the lowest state in its own cell, so where the boundary binds the mover it can have a higher one than the crystal and still carry more. An activation energy adds the cost of forming that defect from the lowest state of B in the same cell, with the host's atoms taken from or given to the perfect crystal. B was made to travel only as an interstitial.", "known_errors": "In random cases without a gap, a second search, twice as hard and on another potential, changed the easiest direction's value by 0.03 eV on average (2% of the mean value), and by over 0.1 eV in 4 of 32, and the other direction's by 0.02 eV on average (1% of the mean value), and by over 0.1 eV in 3 of 32. In tests, mostly of metals' grain boundaries, a new search in a cell of about twice the area changed the easiest direction's value by 0.15 eV on average (8% of the mean value), and by over 0.1 eV in 7 of 12, and the other direction's by 0.13 eV on average (6% of the mean value), and by over 0.1 eV in 3 of 11. One ordered boundary or interface at 0 K isn't a real one, which is more disordered and has many routes.", "lab_check": "This sort missed its lab check, of activation energies in metals. Differences between guests in one metal were off by 0.41 eV, or 148% of their measured size. Differences between metals' self-diffusion were off by 0.50 eV, or 54% of their measured size. Most guests' measurements are of the triple product, which includes segregation, and were compared with the route's top over the guest in the perfect crystal. The median of three of our higher-energy boundaries stood for a polycrystal. Each was taken in its easiest direction, though a real polycrystal needs the harder ones too.", "clean_boundary": {"method": "r²SCAN", "crystal": "bcc", "sigma": 11, "disorientation_deg": 50.48, "energy_J_m2": 2.599, "excess_volume_A": 0.32, "work_of_separation_J_m2": 5.39, "roomiest_hole_radius_A": 2.25, "roomiest_hole_radius_in_the_bulk_A": 1.77, "repeat_in_coincidence_cells": 1, "found_by": "A search of 2,566 trials on interatomic potentials, ranked by the learned PET-MAD, varied the grains' slide, the boundary's number of atoms and its repeat, at the crystal's composition. r²SCAN relaxed the lowest candidates, and this is the lowest of those that ended soundly, or the simplest that ties with it."}, "in_the_perfect_crystal": [{"defect": "B on a site", "searched": {"PET-MAD": {"starts": 5, "forms": 1}, "r²SCAN": {"forms": 1}}, "forms": [{"form": "A", "B": {"neighbours_A": {"W": [2.35, 2.35, 2.35, 2.35, 2.43]}, "next_atom_beyond_those_A": 3.24, "Voronoi_volume_A3": 14.9, "from_the_nearest_W_site_A": 0.78, "Bader_charge_e": -0.78}, "over_the_lowest_form_eV": {"r²SCAN": 0.0}}], "lowest_form_over_the_lowest_state_of_B_here_eV": {"r²SCAN": 0.6, "PBEsol": 0.4, "RPBE": 0.55}}, {"defect": "B as an interstitial", "searched": {"PET-MAD": {"starts": 18, "forms": 1, "paths": 9}, "r²SCAN": {"forms": 1, "paths": 1}}, "forms": [{"form": "A", "B": {"neighbours_A": {"W": [1.97, 1.97, 2.21, 2.21, 2.21, 2.21]}, "next_atom_beyond_those_A": 3.55, "Voronoi_volume_A3": 9.6, "Bader_charge_e": -1.28}, "over_the_lowest_form_eV": {"r²SCAN": 0.0}}], "lowest_form_over_the_lowest_state_of_B_here_eV": {"r²SCAN": 0.0, "PBEsol": 0.0, "RPBE": 0.0}, "main_hops": [{"hop": 1, "between_forms": ["A", "A"], "atoms_that_move_A": [["B", 1.58]], "B_at_the_top": {"neighbours_A": {"W": [2.03, 2.03, 2.03, 2.03]}, "next_atom_beyond_those_A": 2.79, "Voronoi_volume_A3": 10.5, "Bader_charge_e": -0.98}, "top_over_its_two_ends_eV": {"r²SCAN": [1.7, 1.7]}, "top_over_the_lowest_form_eV": {"r²SCAN": 1.7}}], "lowest_route_in_any_direction": {"hops_in_a_repeat": 2, "repeat_A": 3.17, "highest_hop": 1, "migration_barrier_eV": {"r²SCAN": 1.7, "PBEsol": 1.6, "RPBE": 1.57}}}], "at_the_boundary": [{"defect": "B on a site", "searched": {"PET-MAD": {"starts": 34, "forms": 18}, "r²SCAN": {"forms": 1}}, "forms": [{"form": "A", "B": {"height_A": 0.09, "neighbours_A": {"W": [2.33, 2.44, 2.52, 2.55, 2.55, 2.55, 2.55, 2.7, 2.72]}, "next_atom_beyond_those_A": 3.25, "Voronoi_volume_A3": 13.0, "from_the_nearest_W_site_A": 0.45, "Bader_charge_e": -0.95}, "over_the_lowest_form_eV": {"r²SCAN": 0.0}}], "lowest_form_over_the_lowest_state_of_B_here_eV": {"r²SCAN": 2.05, "PBEsol": 1.96, "RPBE": 1.99}}, {"defect": "B as an interstitial", "searched": {"PET-MAD": {"starts": 133, "forms": 49, "paths": 546}, "r²SCAN": {"forms": 9, "paths": 11, "further_tops_looked_at": 31}}, "forms": [{"form": "A", "B": {"height_A": 0.07, "neighbours_A": {"W": [2.23, 2.23, 2.25, 2.31, 2.31, 2.33, 2.34]}, "next_atom_beyond_those_A": 3.44, "Voronoi_volume_A3": 10.8, "Bader_charge_e": -1.26}, "over_the_lowest_form_eV": {"r²SCAN": 0.0}}, {"form": "B", "B": {"height_A": 0.08, "neighbours_A": {"W": [2.23, 2.23, 2.25, 2.3, 2.31, 2.34, 2.34]}, "next_atom_beyond_those_A": 3.44, "Voronoi_volume_A3": 10.8, "Bader_charge_e": -1.26}, "over_the_lowest_form_eV": {"r²SCAN": 0.01}}, {"form": "C", "B": {"height_A": 1.72, "neighbours_A": {"W": [2.15, 2.21, 2.22, 2.25, 2.3, 2.31]}, "next_atom_beyond_those_A": 3.17, "Voronoi_volume_A3": 11.5, "Bader_charge_e": -1.15}, "over_the_lowest_form_eV": {"r²SCAN": 1.27}}, {"form": "D", "B": {"height_A": 1.57, "neighbours_A": {"W": [2.15, 2.21, 2.23, 2.25, 2.3, 2.3]}, "next_atom_beyond_those_A": 3.19, "Voronoi_volume_A3": 11.5, "Bader_charge_e": -1.16}, "over_the_lowest_form_eV": {"r²SCAN": 1.28}}, {"form": "E", "B": {"height_A": 0.09, "neighbours_A": {"W": [2.09, 2.1, 2.1, 2.11, 2.3, 2.3]}, "next_atom_beyond_those_A": 3.25, "Voronoi_volume_A3": 10.2, "Bader_charge_e": -1.21}, "over_the_lowest_form_eV": {"r²SCAN": 2.7}}, {"form": "F", "B": {"height_A": 0.07, "neighbours_A": {"W": [2.4, 2.4, 2.49, 2.5, 2.59, 2.59, 2.61, 2.63, 2.84, 2.87, 2.94]}, "next_atom_beyond_those_A": 4.11, "Voronoi_volume_A3": 12.7, "Bader_charge_e": -0.87}, "host_atoms_well_off_their_sites": 2, "over_the_lowest_form_eV": {"r²SCAN": 3.1}}, {"form": "G", "B": {"height_A": 0.26, "neighbours_A": {"W": [2.14, 2.17, 2.35, 2.37, 2.44, 2.66, 2.67, 2.75]}, "next_atom_beyond_those_A": 3.05, "Voronoi_volume_A3": 11.9, "Bader_charge_e": -1.02}, "host_atoms_well_off_their_sites": 1, "over_the_lowest_form_eV": {"r²SCAN": 4.12}}], "lowest_form_over_the_lowest_state_of_B_here_eV": {"r²SCAN": 0.0, "PBEsol": 0.0, "RPBE": 0.0}, "main_hops": [{"hop": 1, "between_forms": ["D", "B"], "atoms_that_move_A": [["B", 2.87]], "B_at_the_top": {"height_A": 1.03, "neighbours_A": {"W": [2.09, 2.23, 2.29, 2.31, 2.36]}, "next_atom_beyond_those_A": 3.17, "Voronoi_volume_A3": 13.5, "Bader_charge_e": -0.87}, "top_over_its_two_ends_eV": {"r²SCAN": [1.04, 2.31]}, "top_over_the_lowest_form_eV": {"r²SCAN": 2.32}}, {"hop": 2, "between_forms": ["G", "F"], "atoms_that_move_A": [["W", 1.01]], "W_at_the_top": {"height_A": 0.13, "neighbours_A": {"B": [2.14], "W": [2.36, 2.39]}, "next_atom_beyond_those_A": 2.71, "Voronoi_volume_A3": 15.1, "Bader_charge_e": -0.16}, "top": "Its higher end, as no barrier was found between the two.", "top_over_its_two_ends_eV": {"r²SCAN": [0.0, 1.02]}, "top_over_the_lowest_form_eV": {"r²SCAN": 4.12}}, {"hop": 3, "between_forms": ["E", "B"], "atoms_that_move_A": [["B", 2.99]], "B_at_the_top": {"height_A": 0.07, "neighbours_A": {"W": [1.97, 1.98, 2.29, 2.29]}, "next_atom_beyond_those_A": 2.99, "Voronoi_volume_A3": 13.1, "Bader_charge_e": -0.86}, "top_over_its_two_ends_eV": {"r²SCAN": [1.91, 4.6]}, "top_over_the_lowest_form_eV": {"r²SCAN": 4.61}}, {"hop": 4, "between_forms": ["E", "G"], "atoms_that_move_A": [["B", 2.78], ["W", 1.35]], "B_at_the_top": {"height_A": 0.36, "neighbours_A": {"W": [2.01, 2.11, 2.23, 2.32, 2.32]}, "next_atom_beyond_those_A": 2.89, "Voronoi_volume_A3": 11.7, "Bader_charge_e": -0.92}, "top_over_its_two_ends_eV": {"r²SCAN": [2.35, 0.94]}, "top_over_the_lowest_form_eV": {"r²SCAN": 5.06}}, {"hop": 5, "between_forms": ["C", "F"], "atoms_that_move_A": [["B", 3.18], ["W", 2.16], ["W", 1.31]], "B_at_the_top": {"height_A": 0.09, "neighbours_A": {"W": [2.09, 2.11, 2.2, 2.21, 2.46, 2.54]}, "next_atom_beyond_those_A": 3.4, "Voronoi_volume_A3": 12.6, "Bader_charge_e": -0.92}, "top_over_its_two_ends_eV": {"r²SCAN": [4.35, 2.53]}, "top_over_the_lowest_form_eV": {"r²SCAN": 5.62}}], "lowest_route_along_[1-10]": {"hops_in_a_repeat": 2, "repeat_A": {"[1-10]": 4.48, "[33-2]": 0.0}, "highest_hop": 1, "migration_barrier_eV": {"r²SCAN": 2.32, "PBEsol": 2.33, "RPBE": 2.2}}, "lowest_route_along_[33-2]": {"hops_in_a_repeat": 5, "repeat_A": {"[1-10]": 2.24, "[33-2]": 7.43}, "highest_hop": 5, "migration_barrier_eV": {"r²SCAN": 5.62, "PBEsol": 5.56, "RPBE": 5.24}}}], "result": {"in the perfect crystal": {"carried_in_r²SCAN_by": "B as an interstitial", "activation_energy_eV": {"r²SCAN": 1.7, "PBEsol": 1.6, "RPBE": 1.57}}, "along [1-10]": {"carried_in_r²SCAN_by": "B as an interstitial", "activation_energy_eV": {"r²SCAN": 2.32, "PBEsol": 2.33, "RPBE": 2.2}}, "along [33-2]": {"carried_in_r²SCAN_by": "B as an interstitial", "activation_energy_eV": {"r²SCAN": 5.62, "PBEsol": 5.56, "RPBE": 5.24}}, "segregation_energy_eV_negative_if_bound": {"r²SCAN": -4.47, "PBEsol": -4.42, "RPBE": -4.12}, "easiest_top_over_the_lowest_state_in_the_perfect_crystal_eV": {"r²SCAN": -2.15, "PBEsol": -2.09, "RPBE": -1.92}, "easiest_direction_less_the_perfect_crystal_eV": {"r²SCAN": 0.63, "PBEsol": 0.73, "RPBE": 0.63}, "agreement": "The methods agree on the sign. In r²SCAN, PBEsol and RPBE the activation energy is higher along the boundary. They span 0.10 eV, or 14% of the largest.", "with_the_segregation_energy_counted": {"about": "That difference plus the segregation energy is the change in the activation energy of the flux of B, while it's dilute and in equilibrium with the perfect crystal. A strongly bound one soon fills its sites, and then gains less.", "easiest_direction_less_the_perfect_crystal_eV": {"r²SCAN": -3.85, "PBEsol": -3.7, "RPBE": -3.49}, "agreement": "The methods agree on the sign. In r²SCAN, PBEsol and RPBE that flux has a lower activation energy along the boundary. They span 0.36 eV, or 9% of the largest."}, "log10_rates": {"about": "The common logarithm of (kT/h) exp(−E/kT), per second, with that activation energy as E. The prefactor is assumed, and entropies and correlation are left out, so it may be off by a few powers of ten.", "at_100_C": {"easiest direction": {"r²SCAN": -18.4, "PBEsol": -18.6, "RPBE": -16.8, "spread": 1.8}, "perfect crystal": {"r²SCAN": -10.1, "PBEsol": -8.7, "RPBE": -8.3, "spread": 1.8}}, "at_400_C": {"easiest direction": {"r²SCAN": -4.2, "PBEsol": -4.3, "RPBE": -3.3, "spread": 1.0}, "perfect crystal": {"r²SCAN": 0.4, "PBEsol": 1.2, "RPBE": 1.4, "spread": 1.0}}}}, "structures": {"of": "B as an interstitial, at the boundary, relaxed in r²SCAN", "cell_A": [[6.7224, 7.4319, 0.0], [-6.7224, 7.4319, 0.0], [0.0, 0.0, 27.399]], "boundary_at_z_A": 13.7, "symbols": "W W W W W W W W W W W W W W W W W W W W W W W W W W W W W W W W W W W W W W W W W W W W W W W W W W W W W W W W W W W W W W W W W W W W W W W W W W W W W W W W W W W W W W W W W W W W W W W W W W W W W W W W W W W W W W W W W W W W W W W W W W W W W W W W W W W W W W W W W W W W W W W W W W W W W W W W W W W W W W W W W W W W W W W W B", "lowest_form_A": [[3.36, 1.73, 0.2], [1.12, 6.44, 1.22], [1.12, 3.72, 1.44], [1.12, 3.67, 25.86], [1.12, 6.42, 26.01], [-1.12, 7.18, 27.31], [-1.12, 4.41, 27.35], [1.12, 9.16, 0.2], [-1.12, 13.87, 1.22], [-1.12, 11.15, 1.44], [-1.12, 11.1, 25.86], [-1.12, 13.86, 26.01], [-3.36, 14.61, 27.31], [-3.36, 11.84, 27.35], [5.6, 9.16, 0.2], [3.36, 13.87, 1.22], [3.36, 11.15, 1.44], [3.36, 11.1, 25.86], [3.36, 13.86, 26.01], [1.12, 14.61, 27.31], [1.12, 11.84, 27.35], [1.12, 1.1, 2.07], [-1.12, 5.73, 2.52], [3.36, 3.06, 2.87], [3.36, 0.38, 3.46], [1.12, 5.06, 3.93], [1.12, 2.4, 4.37], [-1.12, 7.11, 4.88], [-1.12, 4.4, 5.34], [3.36, 1.73, 5.81], [1.12, 6.44, 6.29], [1.12, 3.74, 6.78], [1.12, 1.04, 7.25], [-1.12, 5.76, 7.74], [3.36, 3.08, 8.21], [3.36, 0.38, 8.66], [1.12, 5.08, 9.17], [1.12, 2.42, 9.63], [-1.12, 7.1, 10.08], [-1.12, 4.42, 10.7], [3.36, 1.75, 11.03], [1.12, 6.4, 11.46], [1.12, 3.76, 12.15], [1.12, 0.98, 12.31], [3.38, 0.24, 13.62], [3.4, 2.95, 13.63], [-1.1, 5.65, 13.67], [1.12, 1.0, 14.92], [1.12, 3.76, 15.11], [1.12, 6.38, 15.8], [3.35, 1.72, 16.22], [-1.12, 4.4, 16.56], [-1.12, 7.07, 17.17], [1.12, 2.39, 17.62], [1.12, 5.05, 18.08], [3.36, 0.34, 18.59], [3.36, 3.04, 19.04], [-1.12, 5.72, 19.52], [1.12, 1.0, 19.99], [1.12, 3.7, 20.48], [1.12, 6.4, 20.96], [3.36, 1.69, 21.44], [-1.12, 4.36, 21.92], [-1.12, 7.06, 22.37], [1.12, 2.35, 22.87], [1.12, 5.0, 23.34], [3.36, 0.34, 23.78], [3.36, 3.01, 24.42], [-1.12, 5.68, 24.74], [1.12, 1.07, 25.15], [-1.12, 8.53, 2.07], [-3.36, 13.16, 2.52], [1.12, 10.49, 2.87], [1.12, 7.81, 3.46], [-1.12, 12.49, 3.93], [-1.12, 9.83, 4.37], [-3.36, 14.54, 4.88], [-3.36, 11.84, 5.34], [1.12, 9.16, 5.81], [-1.12, 13.88, 6.29], [-1.12, 11.17, 6.78], [-1.12, 8.47, 7.26], [-3.36, 13.19, 7.74], [1.12, 10.51, 8.21], [1.12, 7.81, 8.67], [-1.12, 12.52, 9.17], [-1.12, 9.87, 9.63], [-3.36, 14.53, 10.08], [-3.36, 11.86, 10.7], [1.12, 9.2, 11.02], [-1.12, 13.81, 11.44], [-1.12, 11.21, 12.15], [-1.12, 8.46, 12.31], [1.12, 7.78, 13.62], [1.12, 10.5, 13.65], [-3.38, 13.08, 13.66], [-1.12, 8.44, 14.94], [-1.13, 11.18, 15.13], [-1.13, 13.79, 15.8], [1.12, 9.18, 16.23], [-3.36, 11.83, 16.56], [-3.36, 14.51, 17.17], [-1.12, 9.83, 17.63], [-1.12, 12.48, 18.08], [1.12, 7.78, 18.59], [1.12, 10.48, 19.05], [-3.36, 13.15, 19.52], [-1.12, 8.44, 19.99], [-1.12, 11.14, 20.48], [-1.12, 13.83, 20.96], [1.12, 9.12, 21.44], [-3.36, 11.8, 21.92], [-3.36, 14.5, 22.37], [-1.12, 9.79, 22.87], [-1.12, 12.44, 23.34], [1.12, 7.77, 23.78], [1.12, 10.44, 24.42], [-3.36, 13.12, 24.74], [-1.12, 8.5, 25.15], [3.36, 8.53, 2.07], [1.12, 13.16, 2.52], [5.6, 10.49, 2.87], [5.6, 7.81, 3.46], [3.36, 12.49, 3.93], [3.36, 9.83, 4.37], [1.12, 14.54, 4.88], [1.12, 11.84, 5.34], [5.6, 9.16, 5.81], [3.36, 13.88, 6.29], [3.36, 11.17, 6.78], [3.36, 8.47, 7.26], [1.12, 13.19, 7.73], [5.6, 10.51, 8.21], [5.6, 7.81, 8.66], [3.36, 12.52, 9.17], [3.36, 9.87, 9.63], [1.12, 14.54, 10.06], [1.12, 11.87, 10.71], [5.61, 9.18, 11.03], [3.36, 13.81, 11.44], [3.36, 11.21, 12.15], [3.36, 8.46, 12.31], [5.59, 7.67, 13.62], [5.57, 10.38, 13.63], [1.12, 13.16, 13.91], [3.36, 8.44, 14.94], [3.37, 11.18, 15.13], [3.37, 13.79, 15.8], [5.61, 9.16, 16.22], [1.12, 11.83, 16.57], [1.12, 14.51, 17.16], [3.36, 9.83, 17.63], [3.36, 12.48, 18.08], [5.6, 7.77, 18.59], [5.6, 10.48, 19.04], [1.12, 13.15, 19.52], [3.36, 8.44, 19.99], [3.36, 11.14, 20.48], [3.36, 13.84, 20.96], [5.6, 9.12, 21.44], [1.12, 11.8, 21.92], [1.12, 14.5, 22.37], [3.36, 9.79, 22.87], [3.36, 12.44, 23.34], [5.6, 7.77, 23.78], [5.6, 10.44, 24.42], [1.12, 13.12, 24.74], [3.36, 8.5, 25.15], [1.12, 5.53, 13.63]], "top_of_the_easiest_route_A": [[3.36, 1.73, 0.2], [1.12, 6.44, 1.22], [1.12, 3.72, 1.44], [1.12, 3.67, 25.86], [1.12, 6.42, 26.01], [-1.12, 7.18, 27.31], [-1.12, 4.41, 27.35], [1.12, 9.16, 0.2], [-1.12, 13.87, 1.22], [-1.12, 11.15, 1.44], [-1.12, 11.1, 25.86], [-1.12, 13.86, 26.01], [-3.36, 14.61, 27.31], [-3.36, 11.84, 27.35], [5.6, 9.16, 0.2], [3.36, 13.87, 1.22], [3.36, 11.15, 1.44], [3.36, 11.1, 25.86], [3.36, 13.86, 26.01], [1.12, 14.61, 27.31], [1.12, 11.84, 27.35], [1.12, 1.1, 2.06], [-1.12, 5.74, 2.52], [3.36, 3.07, 2.87], [3.36, 0.39, 3.45], [1.11, 5.07, 3.92], [1.11, 2.41, 4.36], [-1.13, 7.13, 4.87], [-1.13, 4.42, 5.33], [3.35, 1.74, 5.8], [1.11, 6.47, 6.28], [1.11, 3.76, 6.76], [1.11, 1.07, 7.24], [-1.14, 5.78, 7.72], [3.35, 3.1, 8.2], [3.35, 0.41, 8.65], [1.1, 5.12, 9.14], [1.1, 2.45, 9.62], [-1.15, 7.14, 10.05], [-1.14, 4.46, 10.69], [3.34, 1.79, 11.04], [1.03, 6.43, 11.41], [1.09, 3.78, 12.11], [1.11, 1.04, 12.32], [3.36, 0.28, 13.6], [3.39, 3.14, 13.65], [-1.12, 5.72, 13.89], [1.13, 1.0, 14.93], [1.13, 3.74, 15.12], [1.15, 6.34, 15.79], [3.38, 1.68, 16.24], [-1.11, 4.36, 16.57], [-1.1, 7.03, 17.16], [1.13, 2.36, 17.64], [1.13, 5.02, 18.09], [3.37, 0.3, 18.59], [3.38, 3.0, 19.07], [-1.11, 5.69, 19.52], [1.13, 0.98, 20.0], [1.13, 3.68, 20.49], [1.13, 6.38, 20.97], [3.37, 1.66, 21.45], [-1.11, 4.34, 21.92], [-1.11, 7.04, 22.38], [1.13, 2.34, 22.88], [1.12, 4.99, 23.35], [3.37, 0.33, 23.78], [3.36, 3.0, 24.43], [-1.12, 5.68, 24.74], [1.12, 1.06, 25.15], [-1.12, 8.54, 2.06], [-3.36, 13.17, 2.52], [1.12, 10.5, 2.87], [1.12, 7.82, 3.45], [-1.13, 12.5, 3.92], [-1.13, 9.85, 4.36], [-3.37, 14.56, 4.87], [-3.37, 11.86, 5.33], [1.11, 9.18, 5.8], [-1.13, 13.9, 6.28], [-1.13, 11.2, 6.76], [-1.13, 8.5, 7.24], [-3.38, 13.22, 7.72], [1.11, 10.54, 8.2], [1.1, 7.84, 8.65], [-1.13, 12.55, 9.15], [-1.13, 9.9, 9.62], [-3.39, 14.58, 10.05], [-3.38, 11.88, 10.63], [1.1, 9.23, 11.02], [-1.11, 13.86, 11.42], [-1.11, 11.25, 12.14], [-1.15, 8.5, 12.3], [1.09, 7.74, 13.62], [1.11, 10.48, 13.65], [-3.55, 13.3, 12.93], [-1.12, 8.41, 14.93], [-1.05, 11.09, 15.21], [-1.1, 13.75, 15.81], [1.14, 9.11, 16.23], [-3.34, 11.75, 16.7], [-3.35, 14.47, 17.2], [-1.1, 9.78, 17.66], [-1.09, 12.45, 18.12], [1.14, 7.74, 18.6], [1.14, 10.45, 19.05], [-3.35, 13.12, 19.55], [-1.11, 8.4, 20.0], [-1.1, 11.11, 20.5], [-1.11, 13.81, 20.97], [1.13, 9.1, 21.45], [-3.35, 11.77, 21.93], [-3.35, 14.48, 22.38], [-1.11, 9.77, 22.88], [-1.11, 12.42, 23.35], [1.13, 7.76, 23.78], [1.12, 10.44, 24.43], [-3.36, 13.11, 24.74], [-1.12, 8.49, 25.15], [3.36, 8.54, 2.06], [1.12, 13.17, 2.52], [5.6, 10.5, 2.87], [5.6, 7.82, 3.45], [3.35, 12.5, 3.92], [3.35, 9.84, 4.36], [1.11, 14.56, 4.87], [1.11, 11.85, 5.33], [5.59, 9.18, 5.8], [3.35, 13.9, 6.28], [3.35, 11.2, 6.77], [3.35, 8.5, 7.24], [1.11, 13.22, 7.72], [5.59, 10.54, 8.2], [5.58, 7.84, 8.65], [3.35, 12.55, 9.16], [3.35, 9.9, 9.62], [1.11, 14.57, 10.06], [1.11, 11.9, 10.7], [5.59, 9.21, 11.02], [3.35, 13.84, 11.44], [3.36, 11.25, 12.15], [3.35, 8.54, 12.32], [5.62, 7.68, 13.63], [5.62, 10.46, 13.64], [1.1, 13.14, 13.9], [3.37, 8.37, 14.95], [3.38, 11.12, 15.12], [3.38, 13.76, 15.76], [5.61, 9.13, 16.23], [1.16, 11.79, 16.6], [1.14, 14.47, 17.16], [3.38, 9.79, 17.64], [3.38, 12.46, 18.08], [5.62, 7.74, 18.6], [5.61, 10.45, 19.05], [1.14, 13.13, 19.53], [3.38, 8.41, 20.0], [3.38, 11.11, 20.48], [3.37, 13.81, 20.97], [5.61, 9.1, 21.45], [1.13, 11.78, 21.93], [1.13, 14.48, 22.38], [3.37, 9.77, 22.88], [3.37, 12.42, 23.34], [5.61, 7.76, 23.78], [5.61, 10.44, 24.43], [1.12, 13.11, 24.74], [3.36, 8.49, 25.15], [3.98, 5.16, 14.73]]}, "run_times": ["search for forms and paths on the learned potential PET-MAD, 19 runs (128 to 169 atoms): 2 to 1,613 s each on 8 vCPUs (AMD EPYC, Intel Xeon).", "search for forms and paths on the learned potential PET-MAD (169 atoms): 8,794 s on 16 vCPUs (AMD EPYC).", "force constants on the learned potential PET-MAD, from which DFT's optimiser starts, 12 runs (168 to 169 atoms): 33 to 181 s each on 8 vCPUs (AMD EPYC, Intel Xeon).", "r²SCAN relaxations of forms, paths and saddles in the DFT code, 15 runs (168 to 169 atoms): 12 to 200 s each on one H100.", "r²SCAN single point, with a search for lower electronic states, in the DFT code, 14 runs (128 to 169 atoms): 28 to 55 s each on one H100.", "PBEsol stresses of the perfect crystal, for its lattice, in the DFT code (1 atoms): 4 s on 16 vCPUs (AMD EPYC).", "PBEsol single point, with a search for lower electronic states, in the DFT code, 6 runs (129 to 169 atoms): 17 to 30 s each on one H100.", "RPBE stresses of the perfect crystal, for its lattice, in the DFT code (1 atoms): 5 s on 16 vCPUs (AMD EPYC).", "RPBE single point, with a search for lower electronic states, in the DFT code, 6 runs (128 to 169 atoms): 14 to 28 s each on one H100.", "r²SCAN single point, with a search for lower electronic states, in the DFT code, 2 runs (128 to 168 atoms): 241 to 2,130 s each on 16 vCPUs (AMD EPYC, Intel Xeon).", "PBEsol single point, with a search for lower electronic states, in the DFT code, 2 runs (128 to 168 atoms): 88 to 1,553 s each on 16 vCPUs (AMD EPYC, Intel Xeon).", "RPBE single point, with a search for lower electronic states, in the DFT code, 2 runs (128 to 168 atoms): 81 to 571 s each on 16 vCPUs (AMD EPYC, Intel Xeon).", "r²SCAN relaxations of forms, paths and saddles in the DFT code, 3 runs (128 to 129 atoms): 159 to 241 s each on 8 vCPUs (AMD EPYC).", "PBEsol single point, with a search for lower electronic states, in the DFT code, 2 runs (128 to 129 atoms): 14 to 16 s each on one H200.", "r²SCAN single point, with a search for lower electronic states, in the DFT code (129 atoms): 30 s on one H200.", "RPBE single point, with a search for lower electronic states, in the DFT code, 2 runs (129 atoms): 15 to 21 s each on one H200."]}